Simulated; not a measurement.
{"series": "Pairs of N on a site of O with a defect on a site of In in crystalline InGaZnO4 with Ga and Zn ordered, at the charge +1", "what_changes": "the partner", "about": "These values are gathered from the members' own records, and the series may have further members that aren't given here. A pair of members is compared in the methods that have both. The methods disagree on it if two put it in opposite orders, each by more than any stated margin, and it's otherwise too close to tell if one is within that margin. Signs are counted likewise. A percentage is null where the mean size is within the margin. Agreement between methods doesn't show that they're right.", "quantities": [{"quantity": "the relaxation volume with the Fermi level tied to the conduction band's edge, in Å³", "methods_and_checks": ["Plane-wave PAW DFT, from supercells' stresses, with each method on its own lattice. Against measurements, and as a share of their mean size, HSE06 missed the volumes of 12 dopants in Si, Ge, GaAs and diamond by 20% on average, the pressure shifts of 16 levels in Si, Ge, GaAs and InP by 19%, and the traceless dipoles of 6 defects in Si and diamond by 26%, with every clear sign right. Most of those levels' shifts are largely the band's own. No other host was checked, and so no oxide or nitride."], "members": [{"member": "Sn on a site of In", "note": "In the search this pair lay above its separated parts at every Fermi level, so it isn't bound, and would last only while they can't move.", "HSE06": 6.8, "DD-r²SCAN": 6.6, "r²SCAN": 6.0}, {"member": "W on a site of In", "HSE06": 4.4, "DD-r²SCAN": 4.2, "r²SCAN": 3.8}, {"member": "a vacancy of In", "HSE06": 11.2, "DD-r²SCAN": 9.3, "r²SCAN": 8.6}], "agreement": {"margin": 0.7, "all methods": {"on_each_member's_sign": {"agree": 3, "disagree": 0}, "on_each_pair's_order": {"agree": 3, "disagree": 0}}, "DD-r²SCAN against HSE06": {"on_each_member's_sign": {"agree": 3, "disagree": 0}, "on_each_pair's_order": {"agree": 3, "disagree": 0}, "mean_difference": -0.767, "mean_absolute_difference_as_percent_of_the_mean_size": 10.3, "mean_absolute_difference_in_changes_between_members_as_percent_of_their_mean_size": 25.0}, "r²SCAN against HSE06": {"on_each_member's_sign": {"agree": 3, "disagree": 0}, "on_each_pair's_order": {"agree": 3, "disagree": 0}, "mean_difference": -1.33, "mean_absolute_difference_as_percent_of_the_mean_size": 17.9, "mean_absolute_difference_in_changes_between_members_as_percent_of_their_mean_size": 29.4}}}]}